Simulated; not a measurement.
{"material": "I4/mmm Ba₂SnO₄(001) on P-3m1 Ge₂As₂Te₅(0001)", "family": "junctions of semiconductors and insulators", "design": {"substrate": "Ge2As2Te5", "film": "Ba2SnO4", "fit": 1}, "method": "One abrupt interface between two stoichiometric slabs in vacuum, at 0 K, with the film strained to the substrate. Indices are on the axes of each space group's standard setting. Each crystal was relaxed beforehand in r²SCAN+rVV10 in VASP. The learned potential PET-MAD ranked its faces and endings, and with D3 chose the arrangement, and but for magnetic metals and some other magnets set the film's thinning and inner displacements and each slab's far face, which DFT holds as they are. r²SCAN+rVV10 in our DFT code (PAW, 480 eV, dipole correction) relaxed up to 6 Å on each side of the interface, and the same atoms of each slab alone, for up to three pairs of endings. The values are those of the pair with the highest work of separation less the cost of its two cuts, which is the potential's less what the bare slabs gain in DFT. Band edges are those of the unstrained bulk crystals in HSE06, plus any spin–orbit shift from r²SCAN in VASP, lined up by the atoms' potentials in each slab's middle, and followed to the interface along any field there.", "check_against_measurements": {"summary": "The valence offsets were compared with published measurements on 103 pairs, whatever face was measured, and the conduction offsets on 40, many of them derived from measured gaps. They were 0.91 and 0.93 eV off (root mean square). Half of the valence offsets were within 0.38 eV, but 19 missed by over 1 eV, and the worst by 3.9 eV. Sorted afterwards, those with a face that is said to be made neutral by a partly filled plane, or with a warning of a field, did no better than predicting no change, and those with a gap of over 6 eV were about 1.2 eV off. The work and the dipole are unchecked. About a fifth of the library was added after this comparison: most of its magnets, ordered alloys and semimetals, every crystal of over 24 atoms, and those with Pr, Nd or a noble gas.", "properties": {"valence offset": {"bar": "missed, with a mean error in a change of 0.92 eV, against a bar of 0.35 and 1.76 for predicting no change", "least_change_taken_as_resolved": "0.95 eV"}, "conduction offset": {"bar": "missed, with a mean error in a change of 0.70 eV, against a bar of 0.35 and 1.42 for predicting no change", "least_change_taken_as_resolved": "0.95 eV"}}}, "known_limit": "Our DFT code often warns that a k-mesh, which is shifted off Γ, lacks the crystal's symmetry. For 107 bulk crystals with that warning, the HSE06 gaps were within 0.1 eV of VASP's. Its effect on the slabs is untested.", "warnings": ["Spin–orbit coupling may close or invert Ge₂As₂Te₅'s gap, which these edges don't allow for, so they may be out by a few tenths of an eV.", "Nothing tests how far the two crystals would react in time, or whether this interface could be grown. Other faces, endings or oxygen contents can give very different values."], "substrate": {"formula": "Ge2As2Te5", "space_group": "P-3m1", "lattice_lengths_A": [4.111, 4.111, 16.885], "face": "(0001)", "cells_in_the_ending": 1, "outer_planes_before_relaxing": "Te, As at 1.5 Å", "on_the_relaxed_bare_face": "each element's outermost atom lies at a depth of 0.0 Å for Te, 1.5 Å for As and 5.1 Å for Ge", "hse06_gap_eV": 0.45, "r2scan_rvv10_gap_without_spin_orbit_coupling_eV": 0.33, "spin_orbit_coupling_included": true, "bare_ionisation_energy_eV": 4.77, "bare_electron_affinity_eV": 4.32}, "film": {"formula": "Ba2SnO4", "space_group": "I4/mmm", "lattice_lengths_A": [4.144, 4.144, 13.277], "face": "(001)", "cells_in_the_ending": 1, "outer_planes_before_relaxing": "BaO, SnO₂ at 2.1 Å", "on_the_relaxed_bare_face": "each element's outermost atom lies at a depth of 0.0 Å for O, 0.1 Å for Ba and 2.0 Å for Sn", "note": "The lattice lengths are the unstrained crystal's, and the bare levels the strained film's.", "hse06_gap_eV": 4.42, "r2scan_rvv10_gap_without_spin_orbit_coupling_eV": 3.47, "spin_orbit_coupling_included": true, "bare_ionisation_energy_eV": 4.91, "bare_electron_affinity_eV": 0.49}, "fit": "5 cells of Ba₂SnO₄(001) on 6 of Ge₂As₂Te₅(0001), with [010] along [11-20], in 87.8 Å² and 213 atoms; the film is strained by +3.1% and −0.8% in the plane and −0.6% along its normal", "values": {"valence_offset_eV": -0.86, "conduction_offset_eV": 3.11, "work_of_separation_J_per_m2": 0.34, "shortest_distance_across_A": 3.17, "interface_dipole_eV": -0.71, "alignment": "straddling (type I), with the lower conduction edge in Ge₂As₂Te₅ and the higher valence edge in Ge₂As₂Te₅"}, "standard_errors": {}, "definitions": {"valence_offset_eV": "The film's valence edge less the substrate's.", "conduction_offset_eV": "The film's conduction edge less the substrate's.", "work_of_separation_J_per_m2": "The energy to part the interface into two relaxed slabs, with the film still strained.", "shortest_distance_across_A": "The shortest distance between an atom of the substrate and one of the film.", "interface_dipole_eV": "How far joining raises the film's levels against the substrate's, from where a common vacuum level puts them."}, "search": ["the learned potential PET-MAD, with D3's dispersion, relaxed 32 placings, and has a work of separation of 0.42 J/m² for this one", "Ge₂As₂Te₅ ends, before relaxing and in one cell of its face, in Te, As at 1.5 Å", "Ba₂SnO₄ ends, before relaxing and in one cell of its face, in BaO, SnO₂ at 2.1 Å"], "other_endings": [], "bonding": "shortest distance across 3.17 Å (O–Te, the film's atom first); contacts within 1.17 times their covalent radii and 0.7 Å of both atoms' shortest: Ba–Te 5.7 per nm² at 3.56–3.76 Å", "structure": {"cell_A": [[4.111, 0.0, 0.0], [0.0, 21.361, 0.0], [0.0, 0.0, 64.8]], "symbols": "Te As Te Ge Te Ge Te As Te Te As Te Ge Te Ge Te As Te Te As Te Ge Te Ge Te As Te Te As Te Ge Te Ge Te As Te Te As Te Ge Te Ge Te As Te Te As Te Ge Te Ge Te As Te Te As Te Ge Te Ge Te As Te Te As Te Ge Te Ge Te As Te Te As Te Ge Te Ge Te As Te Te As Te Ge Te Ge Te As Te Te As Te Ge Te Ge Te As Te Te As Te Ge Te Ge Te As Te O Ba Sn O O Ba O O Ba Sn O O Ba O O Ba Sn O O Ba O O Ba Sn O O Ba O O Ba Sn O O Ba O O Ba Sn O O Ba O O Ba Sn O O Ba O O Ba Sn O O Ba O O Ba Sn O O Ba O O Ba Sn O O Ba O O Ba Sn O O Ba O O Ba Sn O O Ba O O Ba Sn O O Ba O O Ba Sn O O Ba O O Ba Sn O O Ba O", "substrate_atoms": 108, "positions_from_the_learned_potential_A": [[2.06, 1.19, 6.84], [0.0, 0.0, 8.41], [0.0, 2.37, 10.23], [2.06, 1.19, 11.93], [0.0, 0.0, 13.71], [-0.0, 2.37, 15.48], [2.06, 1.19, 17.18], [0.0, 0.0, 19.05], [-0.0, 2.37, 20.58], [2.06, 1.19, 23.72], [0.0, 0.0, 25.25], [-0.0, 2.37, 27.12], [2.06, 1.19, 28.82], [0.0, 0.0, 30.59], [-0.0, 2.37, 32.36], [2.04, 1.2, 34.1], [0.06, 21.35, 35.89], [4.1, 2.36, 37.45], [0.0, 4.75, 6.84], [2.06, 3.56, 8.41], [2.06, 5.94, 10.23], [-0.0, 4.75, 11.93], [2.06, 3.56, 13.71], [2.06, 5.93, 15.48], [-0.0, 4.75, 17.18], [2.06, 3.56, 19.05], [2.06, 5.93, 20.58], [-0.0, 4.75, 23.72], [2.06, 3.56, 25.25], [2.06, 5.93, 27.12], [-0.0, 4.75, 28.82], [2.06, 3.56, 30.59], [2.06, 5.93, 32.36], [0.01, 4.76, 34.09], [1.98, 3.57, 35.93], [2.0, 5.96, 37.54], [2.06, 8.31, 6.84], [0.0, 7.12, 8.41], [0.0, 9.5, 10.23], [2.06, 8.31, 11.93], [-0.0, 7.12, 13.71], [-0.0, 9.49, 15.48], [2.06, 8.31, 17.18], [-0.0, 7.12, 19.05], [-0.0, 9.49, 20.58], [2.06, 8.31, 23.72], [-0.0, 7.12, 25.25], [-0.0, 9.49, 27.12], [2.06, 8.31, 28.82], [-0.0, 7.12, 30.59], [-0.0, 9.49, 32.36], [2.02, 8.3, 34.08], [0.07, 7.12, 35.93], [0.01, 9.54, 37.46], [0.0, 11.87, 6.84], [2.06, 10.68, 8.41], [2.06, 13.06, 10.23], [-0.0, 11.87, 11.93], [2.06, 10.68, 13.71], [2.06, 13.05, 15.48], [-0.0, 11.87, 17.18], [2.06, 10.68, 19.05], [2.06, 13.05, 20.58], [-0.0, 11.87, 23.72], [2.06, 10.68, 25.25], [2.06, 13.05, 27.12], [-0.0, 11.87, 28.82], [2.06, 10.68, 30.59], [2.06, 13.05, 32.36], [0.01, 11.86, 34.07], [2.02, 10.69, 35.91], [2.07, 13.04, 37.46], [2.06, 15.43, 6.84], [0.0, 14.24, 8.41], [0.0, 16.62, 10.23], [2.06, 15.43, 11.93], [-0.0, 14.24, 13.71], [-0.0, 16.61, 15.48], [2.06, 15.43, 17.18], [-0.0, 14.24, 19.05], [-0.0, 16.61, 20.58], [2.06, 15.43, 23.72], [-0.0, 14.24, 25.25], [-0.0, 16.61, 27.12], [2.06, 15.43, 28.82], [-0.0, 14.24, 30.59], [-0.0, 16.61, 32.36], [2.05, 15.42, 34.09], [0.04, 14.23, 35.89], [4.1, 16.61, 37.37], [0.0, 18.99, 6.84], [2.06, 17.8, 8.41], [2.06, 20.18, 10.23], [-0.0, 18.99, 11.93], [2.06, 17.8, 13.71], [2.06, 20.17, 15.48], [-0.0, 18.99, 17.18], [2.06, 17.8, 19.05], [2.06, 20.17, 20.58], [-0.0, 18.99, 23.72], [2.06, 17.8, 25.25], [2.06, 20.17, 27.12], [-0.0, 18.99, 28.82], [2.06, 17.8, 30.59], [2.06, 20.17, 32.36], [0.0, 19.0, 34.09], [2.02, 17.8, 35.87], [2.06, 20.16, 37.45], [2.6, 1.52, 57.96], [0.55, 20.74, 57.84], [2.61, 1.51, 55.93], [0.55, 1.51, 55.92], [2.61, 20.74, 55.93], [0.55, 20.74, 54.0], [2.61, 1.52, 53.87], [0.55, 20.74, 51.4], [2.61, 1.51, 51.27], [0.55, 20.74, 49.34], [2.61, 20.74, 49.34], [0.55, 1.51, 49.34], [2.61, 18.6, 47.41], [0.55, 20.74, 47.28], [2.61, 1.52, 44.82], [0.55, 20.75, 44.66], [2.61, 1.52, 42.76], [0.55, 1.52, 42.78], [2.6, 20.74, 42.76], [0.53, 20.75, 40.8], [2.6, 18.59, 40.75], [2.6, 18.61, 57.96], [0.55, 16.47, 57.84], [2.61, 18.6, 55.93], [0.55, 18.6, 55.92], [2.61, 16.47, 55.93], [0.55, 16.46, 54.0], [2.61, 18.61, 53.87], [0.55, 16.47, 51.4], [2.61, 18.6, 51.27], [0.55, 16.47, 49.34], [2.61, 16.47, 49.34], [0.55, 18.6, 49.34], [2.61, 14.33, 47.41], [0.55, 16.47, 47.28], [2.61, 18.61, 44.83], [0.55, 16.47, 44.67], [2.61, 18.61, 42.77], [0.55, 18.61, 42.8], [2.61, 16.47, 42.8], [0.58, 16.47, 40.87], [2.6, 14.34, 40.75], [2.6, 14.33, 57.96], [0.55, 12.19, 57.84], [2.61, 14.33, 55.93], [0.55, 14.33, 55.92], [2.61, 12.2, 55.93], [0.55, 12.19, 54.0], [2.61, 14.33, 53.87], [0.55, 12.19, 51.4], [2.61, 14.33, 51.27], [0.55, 12.19, 49.34], [2.61, 12.19, 49.34], [0.55, 14.33, 49.34], [2.61, 10.06, 47.41], [0.55, 12.19, 47.28], [2.61, 14.31, 44.83], [0.55, 12.19, 44.66], [2.6, 14.32, 42.77], [0.55, 14.32, 42.79], [2.6, 12.19, 42.75], [0.52, 12.19, 40.79], [2.59, 10.06, 40.73], [2.6, 10.06, 57.96], [0.55, 7.92, 57.84], [2.61, 10.06, 55.93], [0.55, 10.06, 55.92], [2.61, 7.92, 55.93], [0.55, 7.92, 54.0], [2.61, 10.06, 53.87], [0.55, 7.92, 51.4], [2.61, 10.06, 51.27], [0.55, 7.92, 49.34], [2.61, 7.92, 49.34], [0.55, 10.06, 49.34], [2.61, 5.78, 47.41], [0.55, 7.92, 47.28], [2.6, 10.05, 44.81], [0.55, 7.92, 44.66], [2.6, 10.06, 42.75], [0.55, 10.05, 42.77], [2.61, 7.92, 42.75], [0.57, 7.92, 40.8], [2.63, 5.77, 40.73], [2.6, 5.79, 57.96], [0.55, 3.65, 57.84], [2.61, 5.79, 55.93], [0.55, 5.78, 55.92], [2.61, 3.65, 55.93], [0.55, 3.65, 54.0], [2.61, 5.79, 53.87], [0.55, 3.65, 51.4], [2.61, 5.78, 51.27], [0.55, 3.65, 49.34], [2.61, 3.65, 49.34], [0.55, 5.78, 49.34], [2.61, 1.51, 47.41], [0.55, 3.65, 47.28], [2.62, 5.79, 44.82], [0.55, 3.65, 44.66], [2.62, 5.79, 42.76], [0.56, 5.79, 42.78], [2.61, 3.65, 42.77], [0.57, 3.66, 40.81], [2.6, 1.51, 40.73]], "relaxed_positions_A": [[2.06, 1.19, 6.84], [0.0, 0.0, 8.41], [0.0, 2.37, 10.23], [2.06, 1.19, 11.93], [0.0, 0.0, 13.71], [0.0, 2.37, 15.48], [2.06, 1.19, 17.18], [0.0, 0.0, 19.05], [0.0, 2.37, 20.58], [2.06, 1.19, 23.72], [0.0, 0.0, 25.25], [0.0, 2.37, 27.12], [2.06, 1.19, 28.82], [0.0, 0.0, 30.59], [0.0, 2.37, 32.36], [2.04, 1.17, 34.09], [0.08, 21.4, 35.91], [4.1, 2.33, 37.47], [0.0, 4.75, 6.84], [2.06, 3.56, 8.41], [2.06, 5.94, 10.23], [0.0, 4.75, 11.93], [2.06, 3.56, 13.71], [2.06, 5.93, 15.48], [0.0, 4.75, 17.18], [2.06, 3.56, 19.05], [2.06, 5.93, 20.58], [0.0, 4.75, 23.72], [2.06, 3.56, 25.25], [2.06, 5.93, 27.12], [0.0, 4.75, 28.82], [2.06, 3.56, 30.59], [2.06, 5.93, 32.36], [0.01, 4.73, 34.1], [1.95, 3.63, 35.97], [2.01, 5.91, 37.6], [2.06, 8.31, 6.84], [0.0, 7.12, 8.41], [0.0, 9.5, 10.23], [2.06, 8.31, 11.93], [0.0, 7.12, 13.71], [0.0, 9.49, 15.48], [2.06, 8.31, 17.18], [0.0, 7.12, 19.05], [0.0, 9.49, 20.58], [2.06, 8.31, 23.72], [0.0, 7.12, 25.25], [0.0, 9.49, 27.12], [2.06, 8.31, 28.82], [0.0, 7.12, 30.59], [0.0, 9.49, 32.36], [2.02, 8.27, 34.09], [0.12, 7.16, 35.98], [0.01, 9.51, 37.5], [0.0, 11.87, 6.84], [2.06, 10.68, 8.41], [2.06, 13.06, 10.23], [0.0, 11.87, 11.93], [2.06, 10.68, 13.71], [2.06, 13.05, 15.48], [0.0, 11.87, 17.18], [2.06, 10.68, 19.05], [2.06, 13.05, 20.58], [0.0, 11.87, 23.72], [2.06, 10.68, 25.25], [2.06, 13.05, 27.12], [0.0, 11.87, 28.82], [2.06, 10.68, 30.59], [2.06, 13.05, 32.36], [0.01, 11.84, 34.09], [2.0, 10.74, 35.96], [2.07, 13.04, 37.5], [2.06, 15.43, 6.84], [0.0, 14.24, 8.41], [0.0, 16.62, 10.23], [2.06, 15.43, 11.93], [0.0, 14.24, 13.71], [0.0, 16.61, 15.48], [2.06, 15.43, 17.18], [0.0, 14.24, 19.05], [0.0, 16.61, 20.58], [2.06, 15.43, 23.72], [0.0, 14.24, 25.25], [0.0, 16.61, 27.12], [2.06, 15.43, 28.82], [0.0, 14.24, 30.59], [0.0, 16.61, 32.36], [2.05, 15.39, 34.1], [0.05, 14.27, 35.9], [4.09, 16.6, 37.38], [0.0, 18.99, 6.84], [2.06, 17.8, 8.41], [2.06, 20.18, 10.23], [0.0, 18.99, 11.93], [2.06, 17.8, 13.71], [2.06, 20.17, 15.48], [0.0, 18.99, 17.18], [2.06, 17.8, 19.05], [2.06, 20.17, 20.58], [0.0, 18.99, 23.72], [2.06, 17.8, 25.25], [2.06, 20.17, 27.12], [0.0, 18.99, 28.82], [2.06, 17.8, 30.59], [2.06, 20.17, 32.36], [-0.0, 18.97, 34.08], [2.01, 17.86, 35.88], [2.06, 20.14, 37.47], [2.61, 1.52, 57.96], [0.56, 20.74, 57.85], [2.61, 1.51, 55.93], [0.56, 1.51, 55.93], [2.61, 20.74, 55.94], [0.55, 20.74, 54.01], [2.61, 1.52, 53.88], [0.56, 20.74, 51.41], [2.61, 1.51, 51.28], [0.56, 20.74, 49.35], [2.61, 20.74, 49.35], [0.56, 1.51, 49.35], [2.61, 18.6, 47.42], [0.56, 20.74, 47.28], [2.61, 1.53, 44.81], [0.56, 20.74, 44.68], [2.61, 1.52, 42.75], [0.56, 1.52, 42.76], [2.61, 20.75, 42.75], [0.53, 20.74, 40.83], [2.62, 18.6, 40.73], [2.61, 18.61, 57.96], [0.56, 16.47, 57.85], [2.61, 18.6, 55.93], [0.56, 18.6, 55.93], [2.61, 16.47, 55.94], [0.55, 16.47, 54.01], [2.61, 18.61, 53.88], [0.56, 16.47, 51.41], [2.61, 18.6, 51.28], [0.56, 16.47, 49.35], [2.61, 16.47, 49.35], [0.56, 18.6, 49.35], [2.61, 14.33, 47.42], [0.56, 16.47, 47.28], [2.61, 18.61, 44.82], [0.56, 16.47, 44.68], [2.61, 18.61, 42.76], [0.56, 18.61, 42.78], [2.62, 16.46, 42.78], [0.59, 16.47, 40.88], [2.62, 14.33, 40.73], [2.61, 14.33, 57.96], [0.56, 12.19, 57.85], [2.61, 14.33, 55.93], [0.56, 14.33, 55.93], [2.61, 12.2, 55.94], [0.55, 12.19, 54.01], [2.61, 14.34, 53.88], [0.56, 12.19, 51.41], [2.61, 14.33, 51.28], [0.56, 12.19, 49.35], [2.61, 12.19, 49.35], [0.56, 14.33, 49.35], [2.61, 10.06, 47.42], [0.56, 12.19, 47.28], [2.61, 14.32, 44.82], [0.56, 12.19, 44.68], [2.61, 14.32, 42.76], [0.56, 14.32, 42.77], [2.61, 12.19, 42.75], [0.53, 12.19, 40.83], [2.61, 10.06, 40.71], [2.61, 10.06, 57.96], [0.56, 7.92, 57.85], [2.61, 10.06, 55.93], [0.56, 10.06, 55.93], [2.61, 7.92, 55.94], [0.55, 7.92, 54.01], [2.61, 10.06, 53.88], [0.56, 7.92, 51.41], [2.61, 10.06, 51.28], [0.56, 7.92, 49.35], [2.61, 7.92, 49.35], [0.56, 10.06, 49.35], [2.61, 5.79, 47.42], [0.56, 7.92, 47.28], [2.61, 10.05, 44.81], [0.56, 7.92, 44.67], [2.61, 10.06, 42.75], [0.55, 10.05, 42.76], [2.62, 7.92, 42.74], [0.56, 7.93, 40.83], [2.63, 5.79, 40.7], [2.61, 5.79, 57.96], [0.56, 3.65, 57.85], [2.61, 5.79, 55.93], [0.56, 5.78, 55.93], [2.61, 3.65, 55.94], [0.55, 3.65, 54.01], [2.61, 5.79, 53.88], [0.56, 3.65, 51.41], [2.61, 5.79, 51.28], [0.56, 3.65, 49.35], [2.61, 3.65, 49.35], [0.56, 5.79, 49.35], [2.61, 1.51, 47.42], [0.56, 3.65, 47.28], [2.62, 5.79, 44.81], [0.56, 3.65, 44.68], [2.62, 5.79, 42.75], [0.57, 5.79, 42.75], [2.62, 3.66, 42.74], [0.58, 3.65, 40.84], [2.61, 1.51, 40.72]], "largest_force_eV_per_A": 0.046}, "run_times": ["structure search with the learned potential PET-MAD and D3 (213 atoms): 369 s on 16 vCPUs (AMD EPYC).", "r²SCAN+rVV10 potentials and edges of a bulk crystal in our DFT code, 2 runs (7 to 9 atoms): 5 to 10 s each on 16 vCPUs (AMD EPYC, Intel Xeon).", "HSE06 band edges of a bulk crystal in our DFT code, 2 runs (7 to 9 atoms): 8 to 16 s each on 16 vCPUs (Intel Xeon).", "r²SCAN+rVV10 relaxation of a slab in our DFT code, 3 runs (105 to 213 atoms): 128 to 2,042 s each on 16 vCPUs (AMD EPYC).", "r²SCAN+rVV10 single point of a slab in our DFT code (213 atoms): 829 s on 60 vCPUs (Intel Xeon).", "r²SCAN+rVV10 single point of a slab in our DFT code, 2 runs (105 to 108 atoms): 96 to 153 s each on 16 vCPUs (AMD EPYC)."]}